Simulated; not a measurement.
{"property": "segregation of a dopant, solute or vacancy to a planar fault", "host": "RuAl", "host_structure": "B2", "fault": "antiphase boundary on (1 1 2), with a shift of 1/2[1 1 -1]", "guest": "Nb on a site of Al", "series": ["Guests on sites of Al at the antiphase boundary on (1 1 2), with a shift of 1/2[1 1 -1] in B2 RuAl"], "definition": "A segregation energy is that of the cell with the guest at a site, less that with it at the reference, 11.6 Å from the fault's middle. A negative one means that the fault binds the guest. As the clean fault relaxed, its two sides moved 0.5 Å sideways from the ideal structure's.", "method": "r²SCAN, with plane waves and PAW, in a fixed periodic cell of 160 sites, in which the faults lie 24 Å apart and the guest 8.4 Å from its images. The learned potential PET-MAD, which knows no charge, relaxed 15 starts, with the guest or its neighbours pushed off each site. r²SCAN relaxed every atom, from each ideal site, keeping each start's symmetry. The plane waves faded out smoothly about a cutoff of 450 eV, with Gaussian smearing of 0.2 eV, and energies are taken to zero width. It was relaxed on 3×3×1 k-points, and its energy is on 9×7×2. The DFT code's search for lower electronic states ran on each final structure, on the coarser mesh, and included magnetic ones. PBEsol and RPBE repeated the main sites as single points on r²SCAN's structures, at 360 and 360 eV. The structures were scaled by 0.998 for PBEsol and 1.013 for RPBE, which brings the pure host to that functional's own volume. There is no spin–orbit coupling, and no vibration or temperature. Neighbours are listed out to 3.15 Å, or to 1.22 times the nearest one's distance if that is more.", "known_errors": "These segregation energies haven't been checked against measurements. Wider or longer cells, or denser k-meshes, moved the energies of ten substitutional solutes in nonmagnetic elemental metals by 0.005 eV (5%) on average, and at most by 0.02. Larger cells weren't tried in compounds. A search with three times the starts and no symmetry changed one of 13 cases drawn at random, none of them an interstitial, by over 0.01 eV. That was Ni in TiN, by 0.06, which can leave its site in several directions. A metal's expansion is an estimate, corrected by the finer mesh's stress and a guessed stiffness, and can differ by 0.05 Å from its relaxed structure's.", "doubts": ["Some of these results are doubtful; see the notes after them."], "segregation_energy_on_the_site_nearest_the_fault's_middle_eV": {"r2SCAN": 0.279, "PBEsol": 0.239, "RPBE": 0.286}, "agreement": "The methods agree on the sign. They span 0.047, or 18% of their mean size.", "lowest_site_near_the_fault": {"height_ang": -3.09, "segregation_energy_eV": {"r2SCAN": 0.249, "PBEsol": 0.225, "RPBE": 0.21}}, "sites": [{"height_ang": -0.69, "segregation_energy_eV": {"r2SCAN": 0.279, "PBEsol": 0.239, "RPBE": 0.286}, "r2SCAN": {"without_the_guest": {"neighbours_ang": "1 Ru at 2.486, 2 Ru at 2.511, 1 Ru at 2.580, 1 Ru at 2.591, 2 Al at 2.611, 1 Ru at 2.814, 3 Al at 2.938, 1 Al at 2.968", "bader_charge_e": 1.97}, "neighbours_ang": "2 Ru at 2.544, 2 Ru at 2.573, 1 Ru at 2.612, 2 Al at 2.705, 1 Al at 2.891, 1 Ru at 2.960, 1 Al at 2.991, 2 Al at 3.008, 2 Ru at 3.141", "move_off_the_site_ang": 0.15, "bader_charge_e": 1.0, "segregation_on_the_coarser_mesh_eV": 0.278}}, {"height_ang": -1.89, "segregation_energy_eV": {"r2SCAN": 0.438, "PBEsol": 0.399, "RPBE": 0.414}, "r2SCAN": {"without_the_guest": {"neighbours_ang": "2 Ru at 2.516, 1 Ru at 2.557, 1 Ru at 2.589, 1 Ru at 2.594, 2 Ru at 2.650, 1 Al at 2.876, 1 Ru at 2.903, 2 Al at 2.937, 1 Al at 2.968, 2 Al at 3.023", "bader_charge_e": 2.05}, "neighbours_ang": "2 Ru at 2.553, 1 Ru at 2.572, 1 Ru at 2.592, 1 Ru at 2.629, 2 Ru at 2.659, 1 Al at 2.932, 1 Al at 2.950, 2 Al at 2.960, 1 Ru at 2.972, 2 Al at 3.042", "move_off_the_site_ang": 0.03, "bader_charge_e": 1.27, "segregation_on_the_coarser_mesh_eV": 0.425}}, {"height_ang": -3.09, "segregation_energy_eV": {"r2SCAN": 0.249, "PBEsol": 0.225, "RPBE": 0.21}, "r2SCAN": {"without_the_guest": {"neighbours_ang": "1 Ru at 2.551, 2 Ru at 2.568, 1 Ru at 2.580, 1 Ru at 2.589, 1 Ru at 2.643, 2 Ru at 2.648, 1 Al at 2.940, 1 Al at 2.945, 2 Al at 2.952, 2 Al at 3.023", "bader_charge_e": 2.1}, "neighbours_ang": "1 Ru at 2.561, 2 Ru at 2.582, 2 Ru at 2.615, 2 Ru at 2.699, 1 Ru at 2.714, 1 Al at 2.946, 2 Al at 2.973, 1 Al at 2.998, 2 Al at 3.038", "move_off_the_site_ang": 0.03, "bader_charge_e": 1.35, "segregation_on_the_coarser_mesh_eV": 0.207}}, {"height_ang": -10.35, "segregation_energy_eV": {"r2SCAN": 0.0}, "r2SCAN": {"without_the_guest": {"neighbours_ang": "8 Ru at 2.583, 3 Al at 2.982, 3 Al at 2.985", "bader_charge_e": 2.12}, "neighbours_ang": "2 Ru at 2.616, 4 Ru at 2.623, 2 Ru at 2.629, 6 Al at 2.998", "move_off_the_site_ang": 0.0, "bader_charge_e": 1.37, "segregation_on_the_coarser_mesh_eV": -0.012}}, {"height_ang": -11.57, "role": "the reference", "stands_at_eV": 0.0, "r2SCAN": {"without_the_guest": {"neighbours_ang": "8 Ru at 2.583, 5 Al at 2.982, 1 Al at 2.985", "bader_charge_e": 2.12}, "neighbours_ang": "2 Ru at 2.615, 4 Ru at 2.622, 2 Ru at 2.630, 6 Al at 2.997", "move_off_the_site_ang": 0.0, "bader_charge_e": 1.37}}], "relaxation_volume_at_the_reference_from_the_cell's_pressure_r2SCAN_ang3": 5.4, "clean_fault_r2SCAN": {"energy_mJ_per_m2": 942, "expansion_along_the_normal_ang": 0.1, "volume_for_each_site_ang3": 13.33}, "perfect_crystal_r2SCAN": {"space_group": "Pm-3m (221)", "unstrained_cell_to_which_the_indices_refer": {"a_ang": 2.983, "b_ang": 2.983, "c_ang": 2.983, "alpha": 90.0, "beta": 90.0, "gamma": 90.0}, "bulk_modulus_at_fixed_shape_and_sites_GPa": 220}, "structures_r2SCAN": {"about": "The atoms are those nearest the guest, in Å from it, with z along the fault's normal.", "cell_ang": [[8.438, 0.0, 0.0], [0.0, 10.334, 0.0], [0.0, -1.344, 24.459]], "at_a_height_of_-0.69_ang": ["Nb 0.000 0.000 0.000", "Ru 2.115 -0.867 -1.117", "Ru -2.115 -0.867 -1.117", "Ru 0.000 0.930 -2.397", "Ru 0.000 -2.575 0.020", "Ru 0.000 2.611 0.071", "Al 2.134 0.667 1.522", "Al -2.134 0.667 1.522", "Al 0.000 -1.058 2.691", "Ru 0.000 1.544 2.525", "Al 0.000 -1.659 -2.488", "Al 2.114 1.743 -1.241", "Al -2.114 1.743 -1.241", "Ru 2.102 -1.916 1.332", "Ru -2.102 -1.916 1.332", "Ru 2.113 3.214 1.373", "Ru -2.113 3.214 1.373", "Al 2.119 0.088 -3.639", "Al -2.119 0.088 -3.639", "Al 4.219 0.047 -0.022", "Al 2.124 -3.443 -1.272", "Al -2.124 -3.443 -1.272", "Al 0.000 3.532 -2.443", "Ru 2.114 -0.254 3.822", "Ru -2.114 -0.254 3.822", "Ru 0.000 -3.627 2.467"], "at_the_reference": ["Nb 0.000 0.000 0.000", "Ru 0.000 2.615 0.001", "Ru 0.000 -2.616 0.000", "Ru -2.138 0.877 1.240", "Ru -2.137 -0.875 -1.242", "Ru 2.138 0.877 1.240", "Ru 2.137 -0.875 -1.242", "Ru 0.000 -0.874 2.480", "Ru 0.000 0.875 -2.480", "Al -2.121 -1.726 1.224", "Al 2.121 -1.726 1.224", "Al 0.000 1.728 2.450", "Al -2.121 1.729 -1.226", "Al 0.000 -1.728 -2.450", "Al 2.121 1.729 -1.226", "Al 4.219 -0.001 -0.001", "Al 0.000 3.457 -2.447", "Al 0.000 -3.456 2.448", "Al -2.118 -3.458 -1.225", "Al 2.118 -3.458 -1.225", "Al -2.118 3.460 1.222", "Al 2.118 3.460 1.222", "Al -2.119 0.005 3.672", "Al 2.119 0.005 3.672", "Al -2.118 0.001 -3.675", "Al 2.118 0.001 -3.675"]}, "notes_on_the_results": {"doubts": ["The guest made whole atomic planes slide, by up to 0.23 Å, which a lone guest couldn't do, so its energy there may be too low."]}, "run_times": ["r²SCAN relaxation of the perfect crystal, in the DFT code (2 atoms): 15 s on 8 vCPUs (AMD EPYC).", "a search of a boundary's structures on the learned potential PET-MAD (40 atoms): 31 s on 16 vCPUs (Intel Xeon).", "r²SCAN relaxation of a fault, with single points of it and of the perfect crystal, in the DFT code (40 atoms): 887 s on 16 vCPUs (AMD EPYC).", "a search of a guest's sites and forms on the learned potential PET-MAD (160 atoms): 68 s on 16 vCPUs (AMD EPYC).", "r²SCAN runs of the wide cell without a guest, in the DFT code, 2 runs (160 atoms): 178 to 278 s each on 16 vCPUs (AMD EPYC).", "r²SCAN relaxation and single point of a guest at one site, in the DFT code, 5 runs (160 atoms): 1,197 to 2,429 s each on 16 vCPUs (AMD EPYC, AMD EPYC 9755, Intel Xeon).", "PBEsol search for the perfect crystal's volume, in the DFT code (2 atoms): 6 s on 8 vCPUs (AMD EPYC).", "PBEsol single points on r²SCAN's structures, in the DFT code, 4 runs (160 atoms): 763 to 1,013 s each on 16 vCPUs (AMD EPYC 9755, Intel Xeon).", "RPBE search for the perfect crystal's volume, in the DFT code (2 atoms): 9 s on 8 vCPUs (AMD EPYC).", "RPBE single points on r²SCAN's structures, in the DFT code, 4 runs (160 atoms): 755 to 1,128 s each on 16 vCPUs (AMD EPYC 9755, Intel Xeon Platinum 8488C)."]}